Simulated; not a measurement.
{"formula": "Ca5CrN5", "space_group": "C2/m", "property": "elastic stiffness", "method": {"name": "r²SCAN, from the stresses under strains of about 1% with the atoms relaxed, at 0 K", "program": "dft", "known_error": "In our tests of r²SCAN on semiconductors and insulators without moments, the bulk modulus was typically 6% from the measured one (167 crystals), and the shear modulus 4%, mostly too high (57). The strained cells have tetrahedra with Blöchl's correction."}, "notes": ["The constants are the independent ones, in Voigt's notation, with x along a and y in the plane of a and b.", "The first three moduli are a polycrystal's, as Hill's means of Reuss's and Voigt's bounds, and they give the sound speeds and the Debye temperature. The hydrostatic bulk modulus is a single crystal's, in the limit of zero pressure. The minimum conductivity is Cahill's estimate of what vibrations alone would carry in the same solid fully disordered, at high temperature, and isn't the crystal's.", "An elastically stable crystal can still have unstable vibrations."], "caution": "The crystal's structure or ground state is in some doubt; see the notes after the results.", "structure": {"cell": {"a": 9.488, "b": 10.662, "c": 8.393, "beta": 110.95}, "sites": [["Ca", "4i", 0.0768, 0, 0.1954], ["Ca", "4i", 0.3351, 0, 0.0071], ["Ca", "4i", 0.3923, 0, 0.6109], ["Ca", "8j", 0.1724, 0.2722, 0.7578], ["Cr", "4g", 0, 0.2436, 0], ["N", "4i", 0.3399, 0, 0.315], ["N", "8j", 0.0745, 0.3372, 0.1796], ["N", "8j", 0.1365, 0.1455, 0.9791]], "relaxed_in": "r²SCAN", "starting_structure": "a guess, made by putting other elements into another crystal's structure, and relaxing or resizing it with learned potentials"}, "values": {"bulk_modulus_GPa": 59.5, "shear_modulus_GPa": 33.6, "young_modulus_GPa": 84.7, "poisson_ratio": 0.26, "elastically_stable": true, "elastic_constants_GPa": {"C11": 114, "C12": 36.5, "C13": 28.5, "C22": 138, "C23": 37.1, "C33": 91.1, "C44": 21.0, "C55": 33.2, "C66": 40.9, "C15": 0.7, "C25": -3.3, "C35": 9.4, "C46": -1.5}, "density_g_per_cm3": 2.7, "hydrostatic_bulk_modulus_GPa": 58.2, "bulk_modulus_bounds_GPa": [58.2, 60.8], "shear_modulus_bounds_GPa": [32.0, 35.1], "universal_anisotropy_index": 0.53, "bulk_over_shear_modulus": 1.77, "young_moduli_along_x_y_z_GPa": [99.8, 116, 74.8], "linear_compressibilities_along_x_y_z_per_TPa": [5.67, 3.55, 7.97], "longitudinal_sound_speed_km_per_s": 6.21, "transverse_sound_speed_km_per_s": 3.53, "mean_sound_speed_km_per_s": 3.92, "debye_temperature_K": 445, "minimum_lattice_thermal_conductivity_W_per_m_K": 1.1}, "ground_state": {"method": "r²SCAN", "program": "dft", "energy_above_hull_meV_per_atom": 24, "magnetic_order": "none"}, "notes_on_the_results": {"notes": ["The remaining notes are on the crystal's structure and ground state.", "Another structure of this formula, one built by analogy with a form of Ca₅VN₅, in space group Pbcm, lies 15 meV per atom below the crystal.", "In r²SCAN, a gap as narrow as this crystal's is often half the real one, or less."]}, "run_times": {"this_property": ["r²SCAN relaxation in a fixed cell for the elastic constants, 9 runs (22 atoms, 648 k-points): from 45 s (1 step) to 1.8 min (6 steps) on 16 vCPUs, summing to 11 min.", "r²SCAN single point for the elastic constants (22 atoms, 648 k-points): 42 s on 16 vCPUs (AMD EPYC).", "Together these used 3.2 vCPU-hours."]}}